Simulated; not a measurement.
{"series": "Thermal ALD from Ru(C2H5)Cp(CO)2 and O2 and then H2", "what_changes": "the film or its face", "about": "These values are gathered from the members' own records, and the series may have further members that aren't given here. A pair of members is compared in the methods that have both. The methods disagree on it if two put it in opposite orders, each by more than any stated margin, and it's otherwise too close to tell if one is within that margin. Signs are counted likewise. A percentage is null where the mean size is within the margin. Agreement between methods doesn't show that they're right.", "quantities": [{"quantity": "the lowest temperature at which the film grows, limited or not, in K", "methods_and_checks": ["Our own mean-field simulations of thermal ALD on one face of the film, every 25 °C from 50 to 650 °C, with rate constants from plane-wave DFT: rev-vdW-DF2's structures and vibrations, and each functional's single points. Doses are 10 Pa of the precursor for 2 s and 100 Pa of each co-reactant for 10 s. optB88-vdW is close kin to rev-vdW-DF2, and RPBE has no dispersion, which can give a molecule a false barrier to landing. The model has only the film's own surface and buries free carbon only where a quantity says so, so it can miss the decomposition that ends a real window. It assumes that by-products never return, so that an uphill cycle can run, that a dose of Si or B limits itself, and that just one layer of a compound film can react in a cycle, and mixes freely. It also assumes that H and a co-reactant's own species don't crowd the precursor's, though in DFT's layers they do. Many windows rest on that, so a note gives rev-vdW-DF2's value with shared crowding where it differs. Each cycle has its own list of steps, whose choice can change a carbon-bearing precursor's growth hundreds of times, and decide whether there is any. A full layer can jam, since a step's products need their whole size in it, which can give a false lack of growth. Growth counts as the film's where it's near its composition, the precursor doesn't go on depositing with its residues, and no one foreign solid stays favoured, with over one atom a nm² of its foreign elements on the face, through all the doses (in unlimited growth, the precursor's) of the last cycle, or of most of the last ones where they swing. One usually is after some dose, so a real film may be impure. Growth doesn't count as self-limited where a longer dose of the precursor, or of a co-reactant with Al or Zn, was found to raise the deposit steeply, to several layers. All four functionals put every checked deposition from a halide, a carbonyl or RuO4 too far uphill, by about half of its enthalpy's mean size, so a lack of growth, or etching, may be false even where they agree. This model missed our pass mark against published processes (70% of each outcome right, and temperatures within 50 K, better than guessing their median and 75% in order). So did an earlier version, whose cases guided its changes. It ran at its own doses, on flat faces, and is fitted to no case, but wasn't built blind to any. Growth counted, self-limited or not, at any temperature that the paper tried, unless one foreign solid stayed favoured. The figures are rev-vdW-DF2's. Its new cases are too few for a pass. Of 6 processes that grew the metal, it grew it in 3, but all of those are just old cases with one more dose. In 6 that grew an oxide or a nitride, it grew no metal, but nothing else either. For 7 precursors, its temperatures of decomposition were a mean 219 K from the published ones (42% of the absolute temperature; +162 K with its sign), or 120 K (23%; +40 K) if their carbon can become graphite, against 85 K for guessing their median. Many of the published ones are only upper bounds, and one is disputed. On the old cases, which are no test of the changes, it grew the metal in 19 of the 24 that did (RPBE in 4, and rev-vdW-DF2 in 2 if every adsorbate crowds every other), and wrongly in 3 of the 11 that didn't. It was off by 78 K (16%; +58 K) in 18 lowest reported temperatures of growth, against 47 K for guessing, and by 267 K (50%; +255 K) in 8 of decomposition, or 126 K (24%; +37 K) with graphite, against 86 K. Temperatures outside 50 to 650 °C count as those ends, and without graphite 9 of the 15 precursors didn't decompose below 650 °C. Most of the processes that grew the metal burn the ligands of Ru, Rh or Ir, and none confirms the model's growth from a chloride, or of a silicide or an aluminide. The model also missed our pass mark on published processes for Co, Cu, Ni, Pt, W and four nitrides, with no silicide or aluminide among them. They were listed beforehand, but the model was then changed after runs on closely related cycles, and a few weren't calculated. In rev-vdW-DF2 it grew the metal in 13 of 15 that did (7 if every adsorbate crowds every other, and 4 in RPBE), though two of those were only a Cu precursor's own decomposition. The count stayed at 13 until more of nitrogen's steps were added, which made it 14, but that came after these results had been seen, so the gain is no test. It grew the metal in just 2 of 12 more that had been set aside as poorer tests. It grew a conducting nitride in 2 of 10 that did, and only from 450 °C. Of 28 that gave an oxide, another nitride or nothing, it wrongly grew the conductor in 11 (4 with that crowding), and nothing in 14. With O₂ or O₃ as the only co-reactant, all 12 processes of Co, Cu, Ni and W really gave oxides, but it gave the metal in 7. It was off by a mean 122 K (23% of the absolute temperature; +89 K with its sign) in 11 lowest reported temperatures of growth, most of all on the nitrides, against 79 K for guessing their median. In 11 temperatures of decomposition, many only bounds and none on Cu or Ni, it was off by 264 K (51%; +264 K), or 135 K (26%; +84 K) with graphite, against 66 K. Those figures count as 650 °C the 2 that didn't grow below that, and the 7 that didn't decompose (1 with graphite)."], "members": [{"member": "Ru(0001)", "note": "With shared crowding, 823 K. At 325 °C rev-vdW-DF2 favours solid C after Ru(C2H5)Cp(CO)2, by 0.82 eV an atom; and RuO2 after O2, by 0.66 eV an atom. The model keeps such atoms on top, for another dose to remove, so a real film may be less pure, or that solid. The precursor's carbon has no sink in the model's main runs, so any that stays shuts the face, and limits the growth by assumption. A lack of deposition by the precursor alone, or a window's upper end, is therefore no sign that it's stable. In the other limit, if its carbon can also become graphite with no barrier, which may be too easy, the precursor alone first goes on depositing at 375 °C in rev-vdW-DF2. Only bare C atoms and chains become graphite, so any other fragments can jam the face, and delay that by over 100 K. RuO2 leaves as fast as its vapour pressure in the model allows at 500 °C in RPBE. That rate is an upper bound, and the pressure can be several powers of ten off, so any etching, onset or end of growth there is unsure. Up to 400 °C the film is etched as RuO4 in only some functionals (375 to 400 °C in RPBE), so that may be their error.", "rev-vdW-DF2": 498.0, "r²SCAN+rVV10": 498.0, "optB88-vdW": 523.0, "RPBE": 448.0}, {"member": "Ru(10-11)", "note": "With shared crowding, 748 K. At 300 °C rev-vdW-DF2 favours solid C after Ru(C2H5)Cp(CO)2, by 0.73 eV an atom; and RuO2 after O2, by 0.68 eV an atom. The model keeps such atoms on top, for another dose to remove, so a real film may be less pure, or that solid. The precursor's carbon has no sink in the model's main runs, so any that stays shuts the face, and limits the growth by assumption. A lack of deposition by the precursor alone, or a window's upper end, is therefore no sign that it's stable. In the other limit, if its carbon can also become graphite with no barrier, which may be too easy, the precursor alone first goes on depositing at 325 °C in rev-vdW-DF2. Only bare C atoms and chains become graphite, so any other fragments can jam the face, and delay that by over 100 K. RuO3 leaves as fast as its vapour pressure in the model allows at 625 to 650 °C in r²SCAN+rVV10. That rate is an upper bound, and the pressure can be several powers of ten off, so any etching, onset or end of growth there is unsure. Near or below the simulated amounts of O*, DFT's layers rebuild the face or react, so their saturation is unsure, and a real face may go on reacting.", "rev-vdW-DF2": 448.0, "r²SCAN+rVV10": 448.0, "optB88-vdW": 448.0, "RPBE": 448.0}, {"member": "Ru(10-15)", "note": "With shared crowding, 498 K. At 275 °C rev-vdW-DF2 favours solid C after Ru(C2H5)Cp(CO)2, by 0.56 eV an atom; and RuO2 after O2, by 0.70 eV an atom. The model keeps such atoms on top, for another dose to remove, so a real film may be less pure, or that solid. In the model all sites are alike, and each fragment and top has the best place that was found, so on this face every site can act as the step's edge, and the terraces have no paths of their own. As the precursor lands, a ligand already lets go of much of its hold on the metal, so its binding includes that, and its first barriers aren't those of the whole molecule. Whether a search finds such a form is partly chance, and can make similar precursors' binding differ by over 2 eV. The precursor's carbon has no sink in the model's main runs, so any that stays shuts the face, and limits the growth by assumption. A lack of deposition by the precursor alone, or a window's upper end, is therefore no sign that it's stable. In the other limit, if its carbon can also become graphite with no barrier, which may be too easy, the precursor alone first goes on depositing at 300 °C in rev-vdW-DF2. Only bare C atoms and chains become graphite, so any other fragments can jam the face, and delay that by over 100 K. RuO2 or RuO3 leaves as fast as its vapour pressure in the model allows at 550 to 650 °C in rev-vdW-DF2; 600 to 650 °C in r²SCAN+rVV10; 525 to 650 °C in optB88-vdW; 400 to 575 °C in RPBE. That rate is an upper bound, and the pressure can be several powers of ten off, so any etching, onset or end of growth there is unsure. Up to 400 °C the film is etched as RuO4 in only some functionals (275 to 400 °C in RPBE), so that may be their error.", "rev-vdW-DF2": 423.0, "r²SCAN+rVV10": 448.0, "optB88-vdW": 448.0, "RPBE": 423.0}], "agreement": {"margin": 25.0, "all methods but RPBE": {"on_each_member's_sign": {"agree": 3, "disagree": 0}, "on_each_pair's_order": {"agree": 2, "disagree": 0, "too_close_to_tell": 1}}, "all methods": {"on_each_member's_sign": {"agree": 3, "disagree": 0}, "on_each_pair's_order": {"agree": 0, "disagree": 0, "too_close_to_tell": 3}}, "r²SCAN+rVV10 against rev-vdW-DF2": {"on_each_member's_sign": {"agree": 3, "disagree": 0}, "on_each_pair's_order": {"agree": 2, "disagree": 0, "too_close_to_tell": 1}, "mean_difference": 8.33, "mean_absolute_difference_as_percent_of_the_mean_size": 1.8, "mean_absolute_difference_in_changes_between_members_as_percent_of_their_mean_size": 33.3}, "optB88-vdW against rev-vdW-DF2": {"on_each_member's_sign": {"agree": 3, "disagree": 0}, "on_each_pair's_order": {"agree": 2, "disagree": 0, "too_close_to_tell": 1}, "mean_difference": 16.7, "mean_absolute_difference_as_percent_of_the_mean_size": 3.7, "mean_absolute_difference_in_changes_between_members_as_percent_of_their_mean_size": 33.3}, "RPBE against rev-vdW-DF2": {"on_each_member's_sign": {"agree": 3, "disagree": 0}, "on_each_pair's_order": {"agree": 0, "disagree": 0, "too_close_to_tell": 3}, "mean_difference": -16.7, "mean_absolute_difference_as_percent_of_the_mean_size": 3.7, "mean_absolute_difference_in_changes_between_members_as_percent_of_their_mean_size": 66.7}}}, {"quantity": "the lowest temperature at which one dose of the precursor by itself leaves a C atom a nm² in broken ligands, in K", "methods_and_checks": ["Our own mean-field simulations of thermal ALD on one face of the film, every 25 °C from 50 to 650 °C, with rate constants from plane-wave DFT: rev-vdW-DF2's structures and vibrations, and each functional's single points. Doses are 10 Pa of the precursor for 2 s and 100 Pa of each co-reactant for 10 s. optB88-vdW is close kin to rev-vdW-DF2, and RPBE has no dispersion, which can give a molecule a false barrier to landing. The model has only the film's own surface and buries free carbon only where a quantity says so, so it can miss the decomposition that ends a real window. It assumes that by-products never return, so that an uphill cycle can run, that a dose of Si or B limits itself, and that just one layer of a compound film can react in a cycle, and mixes freely. It also assumes that H and a co-reactant's own species don't crowd the precursor's, though in DFT's layers they do. Many windows rest on that, so a note gives rev-vdW-DF2's value with shared crowding where it differs. Each cycle has its own list of steps, whose choice can change a carbon-bearing precursor's growth hundreds of times, and decide whether there is any. A full layer can jam, since a step's products need their whole size in it, which can give a false lack of growth. Growth counts as the film's where it's near its composition, the precursor doesn't go on depositing with its residues, and no one foreign solid stays favoured, with over one atom a nm² of its foreign elements on the face, through all the doses (in unlimited growth, the precursor's) of the last cycle, or of most of the last ones where they swing. One usually is after some dose, so a real film may be impure. Growth doesn't count as self-limited where a longer dose of the precursor, or of a co-reactant with Al or Zn, was found to raise the deposit steeply, to several layers. All four functionals put every checked deposition from a halide, a carbonyl or RuO4 too far uphill, by about half of its enthalpy's mean size, so a lack of growth, or etching, may be false even where they agree. This model missed our pass mark against published processes (70% of each outcome right, and temperatures within 50 K, better than guessing their median and 75% in order). So did an earlier version, whose cases guided its changes. It ran at its own doses, on flat faces, and is fitted to no case, but wasn't built blind to any. Growth counted, self-limited or not, at any temperature that the paper tried, unless one foreign solid stayed favoured. The figures are rev-vdW-DF2's. Its new cases are too few for a pass. Of 6 processes that grew the metal, it grew it in 3, but all of those are just old cases with one more dose. In 6 that grew an oxide or a nitride, it grew no metal, but nothing else either. For 7 precursors, its temperatures of decomposition were a mean 219 K from the published ones (42% of the absolute temperature; +162 K with its sign), or 120 K (23%; +40 K) if their carbon can become graphite, against 85 K for guessing their median. Many of the published ones are only upper bounds, and one is disputed. On the old cases, which are no test of the changes, it grew the metal in 19 of the 24 that did (RPBE in 4, and rev-vdW-DF2 in 2 if every adsorbate crowds every other), and wrongly in 3 of the 11 that didn't. It was off by 78 K (16%; +58 K) in 18 lowest reported temperatures of growth, against 47 K for guessing, and by 267 K (50%; +255 K) in 8 of decomposition, or 126 K (24%; +37 K) with graphite, against 86 K. Temperatures outside 50 to 650 °C count as those ends, and without graphite 9 of the 15 precursors didn't decompose below 650 °C. Most of the processes that grew the metal burn the ligands of Ru, Rh or Ir, and none confirms the model's growth from a chloride, or of a silicide or an aluminide. The model also missed our pass mark on published processes for Co, Cu, Ni, Pt, W and four nitrides, with no silicide or aluminide among them. They were listed beforehand, but the model was then changed after runs on closely related cycles, and a few weren't calculated. In rev-vdW-DF2 it grew the metal in 13 of 15 that did (7 if every adsorbate crowds every other, and 4 in RPBE), though two of those were only a Cu precursor's own decomposition. The count stayed at 13 until more of nitrogen's steps were added, which made it 14, but that came after these results had been seen, so the gain is no test. It grew the metal in just 2 of 12 more that had been set aside as poorer tests. It grew a conducting nitride in 2 of 10 that did, and only from 450 °C. Of 28 that gave an oxide, another nitride or nothing, it wrongly grew the conductor in 11 (4 with that crowding), and nothing in 14. With O₂ or O₃ as the only co-reactant, all 12 processes of Co, Cu, Ni and W really gave oxides, but it gave the metal in 7. It was off by a mean 122 K (23% of the absolute temperature; +89 K with its sign) in 11 lowest reported temperatures of growth, most of all on the nitrides, against 79 K for guessing their median. In 11 temperatures of decomposition, many only bounds and none on Cu or Ni, it was off by 264 K (51%; +264 K), or 135 K (26%; +84 K) with graphite, against 66 K. Those figures count as 650 °C the 2 that didn't grow below that, and the 7 that didn't decompose (1 with graphite)."], "members": [{"member": "Ru(0001)", "note": "Perhaps lower in rev-vdW-DF2, r²SCAN+rVV10, optB88-vdW and RPBE. The precursor's carbon has no sink in the model's main runs, so any that stays shuts the face, and limits the growth by assumption. A lack of deposition by the precursor alone, or a window's upper end, is therefore no sign that it's stable. In the other limit, if its carbon can also become graphite with no barrier, which may be too easy, the precursor alone first goes on depositing at 375 °C in rev-vdW-DF2. Only bare C atoms and chains become graphite, so any other fragments can jam the face, and delay that by over 100 K.", "rev-vdW-DF2": 323.0, "r²SCAN+rVV10": 323.0, "optB88-vdW": 323.0, "RPBE": 323.0}, {"member": "Ru(10-11)", "note": "Perhaps lower in rev-vdW-DF2, r²SCAN+rVV10, optB88-vdW and RPBE. The precursor's carbon has no sink in the model's main runs, so any that stays shuts the face, and limits the growth by assumption. A lack of deposition by the precursor alone, or a window's upper end, is therefore no sign that it's stable. In the other limit, if its carbon can also become graphite with no barrier, which may be too easy, the precursor alone first goes on depositing at 325 °C in rev-vdW-DF2. Only bare C atoms and chains become graphite, so any other fragments can jam the face, and delay that by over 100 K. Near or below the simulated amounts of O*, DFT's layers rebuild the face or react, so their saturation is unsure, and a real face may go on reacting.", "rev-vdW-DF2": 323.0, "r²SCAN+rVV10": 323.0, "optB88-vdW": 323.0, "RPBE": 323.0}, {"member": "Ru(10-15)", "note": "Perhaps lower in rev-vdW-DF2, r²SCAN+rVV10, optB88-vdW and RPBE. With shared crowding, 348 K. In the model all sites are alike, and each fragment and top has the best place that was found, so on this face every site can act as the step's edge, and the terraces have no paths of their own. As the precursor lands, a ligand already lets go of much of its hold on the metal, so its binding includes that, and its first barriers aren't those of the whole molecule. Whether a search finds such a form is partly chance, and can make similar precursors' binding differ by over 2 eV. The precursor's carbon has no sink in the model's main runs, so any that stays shuts the face, and limits the growth by assumption. A lack of deposition by the precursor alone, or a window's upper end, is therefore no sign that it's stable. In the other limit, if its carbon can also become graphite with no barrier, which may be too easy, the precursor alone first goes on depositing at 300 °C in rev-vdW-DF2. Only bare C atoms and chains become graphite, so any other fragments can jam the face, and delay that by over 100 K.", "rev-vdW-DF2": 323.0, "r²SCAN+rVV10": 323.0, "optB88-vdW": 323.0, "RPBE": 323.0}], "agreement": {"margin": 25.0, "all methods but RPBE": {"on_each_member's_sign": {"agree": 3, "disagree": 0}, "on_each_pair's_order": {"agree": 0, "disagree": 0, "too_close_to_tell": 3}}, "all methods": {"on_each_member's_sign": {"agree": 3, "disagree": 0}, "on_each_pair's_order": {"agree": 0, "disagree": 0, "too_close_to_tell": 3}}, "r²SCAN+rVV10 against rev-vdW-DF2": {"on_each_member's_sign": {"agree": 3, "disagree": 0}, "on_each_pair's_order": {"agree": 0, "disagree": 0, "too_close_to_tell": 3}, "mean_difference": 0.0, "mean_absolute_difference_as_percent_of_the_mean_size": 0.0, "mean_absolute_difference_in_changes_between_members_as_percent_of_their_mean_size": null}, "optB88-vdW against rev-vdW-DF2": {"on_each_member's_sign": {"agree": 3, "disagree": 0}, "on_each_pair's_order": {"agree": 0, "disagree": 0, "too_close_to_tell": 3}, "mean_difference": 0.0, "mean_absolute_difference_as_percent_of_the_mean_size": 0.0, "mean_absolute_difference_in_changes_between_members_as_percent_of_their_mean_size": null}, "RPBE against rev-vdW-DF2": {"on_each_member's_sign": {"agree": 3, "disagree": 0}, "on_each_pair's_order": {"agree": 0, "disagree": 0, "too_close_to_tell": 3}, "mean_difference": 0.0, "mean_absolute_difference_as_percent_of_the_mean_size": 0.0, "mean_absolute_difference_in_changes_between_members_as_percent_of_their_mean_size": null}}}, {"quantity": "the lowest temperature at which the precursor by itself goes on depositing if its carbon can also become graphite with no barrier, in K", "methods_and_checks": ["Our own mean-field simulations of thermal ALD on one face of the film, every 25 °C from 50 to 650 °C, with rate constants from plane-wave DFT: rev-vdW-DF2's structures and vibrations, and each functional's single points. Doses are 10 Pa of the precursor for 2 s and 100 Pa of each co-reactant for 10 s. optB88-vdW is close kin to rev-vdW-DF2, and RPBE has no dispersion, which can give a molecule a false barrier to landing. The model has only the film's own surface and buries free carbon only where a quantity says so, so it can miss the decomposition that ends a real window. It assumes that by-products never return, so that an uphill cycle can run, that a dose of Si or B limits itself, and that just one layer of a compound film can react in a cycle, and mixes freely. It also assumes that H and a co-reactant's own species don't crowd the precursor's, though in DFT's layers they do. Many windows rest on that, so a note gives rev-vdW-DF2's value with shared crowding where it differs. Each cycle has its own list of steps, whose choice can change a carbon-bearing precursor's growth hundreds of times, and decide whether there is any. A full layer can jam, since a step's products need their whole size in it, which can give a false lack of growth. Growth counts as the film's where it's near its composition, the precursor doesn't go on depositing with its residues, and no one foreign solid stays favoured, with over one atom a nm² of its foreign elements on the face, through all the doses (in unlimited growth, the precursor's) of the last cycle, or of most of the last ones where they swing. One usually is after some dose, so a real film may be impure. Growth doesn't count as self-limited where a longer dose of the precursor, or of a co-reactant with Al or Zn, was found to raise the deposit steeply, to several layers. All four functionals put every checked deposition from a halide, a carbonyl or RuO4 too far uphill, by about half of its enthalpy's mean size, so a lack of growth, or etching, may be false even where they agree. This model missed our pass mark against published processes (70% of each outcome right, and temperatures within 50 K, better than guessing their median and 75% in order). So did an earlier version, whose cases guided its changes. It ran at its own doses, on flat faces, and is fitted to no case, but wasn't built blind to any. Growth counted, self-limited or not, at any temperature that the paper tried, unless one foreign solid stayed favoured. The figures are rev-vdW-DF2's. Its new cases are too few for a pass. Of 6 processes that grew the metal, it grew it in 3, but all of those are just old cases with one more dose. In 6 that grew an oxide or a nitride, it grew no metal, but nothing else either. For 7 precursors, its temperatures of decomposition were a mean 219 K from the published ones (42% of the absolute temperature; +162 K with its sign), or 120 K (23%; +40 K) if their carbon can become graphite, against 85 K for guessing their median. Many of the published ones are only upper bounds, and one is disputed. On the old cases, which are no test of the changes, it grew the metal in 19 of the 24 that did (RPBE in 4, and rev-vdW-DF2 in 2 if every adsorbate crowds every other), and wrongly in 3 of the 11 that didn't. It was off by 78 K (16%; +58 K) in 18 lowest reported temperatures of growth, against 47 K for guessing, and by 267 K (50%; +255 K) in 8 of decomposition, or 126 K (24%; +37 K) with graphite, against 86 K. Temperatures outside 50 to 650 °C count as those ends, and without graphite 9 of the 15 precursors didn't decompose below 650 °C. Most of the processes that grew the metal burn the ligands of Ru, Rh or Ir, and none confirms the model's growth from a chloride, or of a silicide or an aluminide. The model also missed our pass mark on published processes for Co, Cu, Ni, Pt, W and four nitrides, with no silicide or aluminide among them. They were listed beforehand, but the model was then changed after runs on closely related cycles, and a few weren't calculated. In rev-vdW-DF2 it grew the metal in 13 of 15 that did (7 if every adsorbate crowds every other, and 4 in RPBE), though two of those were only a Cu precursor's own decomposition. The count stayed at 13 until more of nitrogen's steps were added, which made it 14, but that came after these results had been seen, so the gain is no test. It grew the metal in just 2 of 12 more that had been set aside as poorer tests. It grew a conducting nitride in 2 of 10 that did, and only from 450 °C. Of 28 that gave an oxide, another nitride or nothing, it wrongly grew the conductor in 11 (4 with that crowding), and nothing in 14. With O₂ or O₃ as the only co-reactant, all 12 processes of Co, Cu, Ni and W really gave oxides, but it gave the metal in 7. It was off by a mean 122 K (23% of the absolute temperature; +89 K with its sign) in 11 lowest reported temperatures of growth, most of all on the nitrides, against 79 K for guessing their median. In 11 temperatures of decomposition, many only bounds and none on Cu or Ni, it was off by 264 K (51%; +264 K), or 135 K (26%; +84 K) with graphite, against 66 K. Those figures count as 650 °C the 2 that didn't grow below that, and the 7 that didn't decompose (1 with graphite)."], "members": [{"member": "Ru(0001)", "note": "With shared crowding, 623 K. The precursor's carbon has no sink in the model's main runs, so any that stays shuts the face, and limits the growth by assumption. A lack of deposition by the precursor alone, or a window's upper end, is therefore no sign that it's stable. In the other limit, if its carbon can also become graphite with no barrier, which may be too easy, the precursor alone first goes on depositing at 375 °C in rev-vdW-DF2. Only bare C atoms and chains become graphite, so any other fragments can jam the face, and delay that by over 100 K.", "rev-vdW-DF2": 648.0, "r²SCAN+rVV10": 673.0, "optB88-vdW": 623.0, "RPBE": 573.0}, {"member": "Ru(10-11)", "note": "No temperature can be given in RPBE. The precursor's carbon has no sink in the model's main runs, so any that stays shuts the face, and limits the growth by assumption. A lack of deposition by the precursor alone, or a window's upper end, is therefore no sign that it's stable. In the other limit, if its carbon can also become graphite with no barrier, which may be too easy, the precursor alone first goes on depositing at 325 °C in rev-vdW-DF2. Only bare C atoms and chains become graphite, so any other fragments can jam the face, and delay that by over 100 K. Near or below the simulated amounts of O*, DFT's layers rebuild the face or react, so their saturation is unsure, and a real face may go on reacting.", "rev-vdW-DF2": 598.0, "r²SCAN+rVV10": 623.0, "optB88-vdW": 598.0}, {"member": "Ru(10-15)", "note": "In the model all sites are alike, and each fragment and top has the best place that was found, so on this face every site can act as the step's edge, and the terraces have no paths of their own. As the precursor lands, a ligand already lets go of much of its hold on the metal, so its binding includes that, and its first barriers aren't those of the whole molecule. Whether a search finds such a form is partly chance, and can make similar precursors' binding differ by over 2 eV. The precursor's carbon has no sink in the model's main runs, so any that stays shuts the face, and limits the growth by assumption. A lack of deposition by the precursor alone, or a window's upper end, is therefore no sign that it's stable. In the other limit, if its carbon can also become graphite with no barrier, which may be too easy, the precursor alone first goes on depositing at 300 °C in rev-vdW-DF2. Only bare C atoms and chains become graphite, so any other fragments can jam the face, and delay that by over 100 K.", "rev-vdW-DF2": 573.0, "r²SCAN+rVV10": 623.0, "optB88-vdW": 573.0}]}, {"quantity": "the width of the film's window of self-limited growth up to 400 °C, in K (25 for each temperature in it)", "methods_and_checks": ["Our own mean-field simulations of thermal ALD on one face of the film, every 25 °C from 50 to 650 °C, with rate constants from plane-wave DFT: rev-vdW-DF2's structures and vibrations, and each functional's single points. Doses are 10 Pa of the precursor for 2 s and 100 Pa of each co-reactant for 10 s. optB88-vdW is close kin to rev-vdW-DF2, and RPBE has no dispersion, which can give a molecule a false barrier to landing. The model has only the film's own surface and buries free carbon only where a quantity says so, so it can miss the decomposition that ends a real window. It assumes that by-products never return, so that an uphill cycle can run, that a dose of Si or B limits itself, and that just one layer of a compound film can react in a cycle, and mixes freely. It also assumes that H and a co-reactant's own species don't crowd the precursor's, though in DFT's layers they do. Many windows rest on that, so a note gives rev-vdW-DF2's value with shared crowding where it differs. Each cycle has its own list of steps, whose choice can change a carbon-bearing precursor's growth hundreds of times, and decide whether there is any. A full layer can jam, since a step's products need their whole size in it, which can give a false lack of growth. Growth counts as the film's where it's near its composition, the precursor doesn't go on depositing with its residues, and no one foreign solid stays favoured, with over one atom a nm² of its foreign elements on the face, through all the doses (in unlimited growth, the precursor's) of the last cycle, or of most of the last ones where they swing. One usually is after some dose, so a real film may be impure. Growth doesn't count as self-limited where a longer dose of the precursor, or of a co-reactant with Al or Zn, was found to raise the deposit steeply, to several layers. All four functionals put every checked deposition from a halide, a carbonyl or RuO4 too far uphill, by about half of its enthalpy's mean size, so a lack of growth, or etching, may be false even where they agree. This model missed our pass mark against published processes (70% of each outcome right, and temperatures within 50 K, better than guessing their median and 75% in order). So did an earlier version, whose cases guided its changes. It ran at its own doses, on flat faces, and is fitted to no case, but wasn't built blind to any. Growth counted, self-limited or not, at any temperature that the paper tried, unless one foreign solid stayed favoured. The figures are rev-vdW-DF2's. Its new cases are too few for a pass. Of 6 processes that grew the metal, it grew it in 3, but all of those are just old cases with one more dose. In 6 that grew an oxide or a nitride, it grew no metal, but nothing else either. For 7 precursors, its temperatures of decomposition were a mean 219 K from the published ones (42% of the absolute temperature; +162 K with its sign), or 120 K (23%; +40 K) if their carbon can become graphite, against 85 K for guessing their median. Many of the published ones are only upper bounds, and one is disputed. On the old cases, which are no test of the changes, it grew the metal in 19 of the 24 that did (RPBE in 4, and rev-vdW-DF2 in 2 if every adsorbate crowds every other), and wrongly in 3 of the 11 that didn't. It was off by 78 K (16%; +58 K) in 18 lowest reported temperatures of growth, against 47 K for guessing, and by 267 K (50%; +255 K) in 8 of decomposition, or 126 K (24%; +37 K) with graphite, against 86 K. Temperatures outside 50 to 650 °C count as those ends, and without graphite 9 of the 15 precursors didn't decompose below 650 °C. Most of the processes that grew the metal burn the ligands of Ru, Rh or Ir, and none confirms the model's growth from a chloride, or of a silicide or an aluminide. The model also missed our pass mark on published processes for Co, Cu, Ni, Pt, W and four nitrides, with no silicide or aluminide among them. They were listed beforehand, but the model was then changed after runs on closely related cycles, and a few weren't calculated. In rev-vdW-DF2 it grew the metal in 13 of 15 that did (7 if every adsorbate crowds every other, and 4 in RPBE), though two of those were only a Cu precursor's own decomposition. The count stayed at 13 until more of nitrogen's steps were added, which made it 14, but that came after these results had been seen, so the gain is no test. It grew the metal in just 2 of 12 more that had been set aside as poorer tests. It grew a conducting nitride in 2 of 10 that did, and only from 450 °C. Of 28 that gave an oxide, another nitride or nothing, it wrongly grew the conductor in 11 (4 with that crowding), and nothing in 14. With O₂ or O₃ as the only co-reactant, all 12 processes of Co, Cu, Ni and W really gave oxides, but it gave the metal in 7. It was off by a mean 122 K (23% of the absolute temperature; +89 K with its sign) in 11 lowest reported temperatures of growth, most of all on the nitrides, against 79 K for guessing their median. In 11 temperatures of decomposition, many only bounds and none on Cu or Ni, it was off by 264 K (51%; +264 K), or 135 K (26%; +84 K) with graphite, against 66 K. Those figures count as 650 °C the 2 that didn't grow below that, and the 7 that didn't decompose (1 with graphite)."], "members": [{"member": "Ru(0001)", "note": "With shared crowding, 0 K. The precursor's own deposition leaves 150 K of rev-vdW-DF2's window if its carbon can also become graphite with no barrier. At 325 °C rev-vdW-DF2 favours solid C after Ru(C2H5)Cp(CO)2, by 0.82 eV an atom; and RuO2 after O2, by 0.66 eV an atom. The model keeps such atoms on top, for another dose to remove, so a real film may be less pure, or that solid. The precursor's carbon has no sink in the model's main runs, so any that stays shuts the face, and limits the growth by assumption. A lack of deposition by the precursor alone, or a window's upper end, is therefore no sign that it's stable. In the other limit, if its carbon can also become graphite with no barrier, which may be too easy, the precursor alone first goes on depositing at 375 °C in rev-vdW-DF2. Only bare C atoms and chains become graphite, so any other fragments can jam the face, and delay that by over 100 K. RuO2 leaves as fast as its vapour pressure in the model allows at 500 °C in RPBE. That rate is an upper bound, and the pressure can be several powers of ten off, so any etching, onset or end of growth there is unsure. Up to 400 °C the film is etched as RuO4 in only some functionals (375 to 400 °C in RPBE), so that may be their error."}, {"member": "Ru(10-11)", "note": "With shared crowding, 0 K. The precursor's own deposition leaves 150 K of rev-vdW-DF2's window if its carbon can also become graphite with no barrier. At 300 °C rev-vdW-DF2 favours solid C after Ru(C2H5)Cp(CO)2, by 0.73 eV an atom; and RuO2 after O2, by 0.68 eV an atom. The model keeps such atoms on top, for another dose to remove, so a real film may be less pure, or that solid. The precursor's carbon has no sink in the model's main runs, so any that stays shuts the face, and limits the growth by assumption. A lack of deposition by the precursor alone, or a window's upper end, is therefore no sign that it's stable. In the other limit, if its carbon can also become graphite with no barrier, which may be too easy, the precursor alone first goes on depositing at 325 °C in rev-vdW-DF2. Only bare C atoms and chains become graphite, so any other fragments can jam the face, and delay that by over 100 K. RuO3 leaves as fast as its vapour pressure in the model allows at 625 to 650 °C in r²SCAN+rVV10. That rate is an upper bound, and the pressure can be several powers of ten off, so any etching, onset or end of growth there is unsure. Near or below the simulated amounts of O*, DFT's layers rebuild the face or react, so their saturation is unsure, and a real face may go on reacting.", "rev-vdW-DF2": 250.0, "r²SCAN+rVV10": 250.0, "optB88-vdW": 250.0, "RPBE": 225.0}, {"member": "Ru(10-15)", "note": "The precursor's own deposition leaves 150 K of rev-vdW-DF2's window if its carbon can also become graphite with no barrier. At 275 °C rev-vdW-DF2 favours solid C after Ru(C2H5)Cp(CO)2, by 0.56 eV an atom; and RuO2 after O2, by 0.70 eV an atom. The model keeps such atoms on top, for another dose to remove, so a real film may be less pure, or that solid. In the model all sites are alike, and each fragment and top has the best place that was found, so on this face every site can act as the step's edge, and the terraces have no paths of their own. As the precursor lands, a ligand already lets go of much of its hold on the metal, so its binding includes that, and its first barriers aren't those of the whole molecule. Whether a search finds such a form is partly chance, and can make similar precursors' binding differ by over 2 eV. The precursor's carbon has no sink in the model's main runs, so any that stays shuts the face, and limits the growth by assumption. A lack of deposition by the precursor alone, or a window's upper end, is therefore no sign that it's stable. In the other limit, if its carbon can also become graphite with no barrier, which may be too easy, the precursor alone first goes on depositing at 300 °C in rev-vdW-DF2. Only bare C atoms and chains become graphite, so any other fragments can jam the face, and delay that by over 100 K. RuO2 or RuO3 leaves as fast as its vapour pressure in the model allows at 550 to 650 °C in rev-vdW-DF2; 600 to 650 °C in r²SCAN+rVV10; 525 to 650 °C in optB88-vdW; 400 to 575 °C in RPBE. That rate is an upper bound, and the pressure can be several powers of ten off, so any etching, onset or end of growth there is unsure. Up to 400 °C the film is etched as RuO4 in only some functionals (275 to 400 °C in RPBE), so that may be their error.", "rev-vdW-DF2": 275.0, "r²SCAN+rVV10": 250.0, "optB88-vdW": 250.0, "RPBE": 100.0}]}]}